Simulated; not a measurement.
{"formula": "CaN", "space_group": "C2/m", "property": "magnetic ordering temperature, exchange couplings and magnons", "method": {"name": "r²SCAN linear response, with a classical Monte Carlo", "program": "The DFT code and UppASD 6.0.2", "known_error": "Our tests had too few crystals with such spins to give its error."}, "notes": ["The spins are turned slightly, with all the electrons free to relax, and the energy is mapped on E = −Σ J e·e over pairs of unit vectors, so a positive J favours parallel spins.", "The response is on a k-mesh of 120 points, with 172 empty bands and a smearing of 0.05 eV.", "The Curie–Weiss temperature is much rougher than an ordering temperature, and can have the wrong sign where couplings compete.", "With the same couplings, quantum spins S would have mean-field and Curie–Weiss temperatures (S + 1)/S times as large as these classical ones.", "An element's sites are numbered as they come in the structure.", "The remaining notes are on the crystal's structure and ground state.", "r²SCAN can choose the wrong magnetic order, or give one to a crystal that really has none."], "caution": "Some of these results are doubtful; see the notes after them.", "structure": {"cell": {"a": 12.659, "b": 3.552, "c": 6.264, "beta": 94.73}, "sites": [["Ca", "4i", 0.1455, 0, 0.4135], ["Ca", "4i", 0.3414, 0, 0.1143], ["N", "4i", 0.2589, 0, 0.7522], ["N", "4i", 0.4761, 0, 0.4093]], "relaxed_in": "r²SCAN", "starting_structure": "a guess, made by putting other elements into another crystal's structure, and relaxing or resizing it with learned potentials"}, "values": {"neel_temperature_K": null}, "ground_state": {"method": "r²SCAN", "program": "dft", "energy_above_hull_meV_per_atom": 0, "magnetic_order": "antiferromagnetic"}, "notes_on_the_results": {"notes": ["None of the figures below is given as a value, since its spins lie on molecules or small clusters, whose atoms turn together, and the model takes each atom for a spin of its own.", "In this calculation it is an insulator. Its spins are N2 0.78 μB, with what they induce around them.", "The chief couplings in meV, each with the first atom's number of such neighbours and how their spins lie: N2–N2 +204.4 (1 at 1.24 Å, parallel), −7.0 (2 at 3.55 Å, opposed), −10.8 (2 at 3.76 Å, opposed), −2.0 (2 at 6.26 Å, opposed), −0.36 (4 at 6.57 Å, half opposed).", "All of one atom's couplings add up to: N2 +252 meV. In such a sum each counts as positive where it favours this order. The model fades them out between 7 and 14 Å, and each sum is of the faded ones, though the chief couplings are given whole. In the model, parallel spins lie 46 meV per spin above this order, with the structure held.", "In the model this order is stable against every small turn, so no spiral, canting or other order lies lower.", "In a classical Monte Carlo (UppASD) it orders at 136 K, against 975 K in mean field. In one direction the order has next to no stiffness, so the Monte Carlo's figure depends much on the shape of the sample that was simulated, and isn't given as a value. The Curie–Weiss temperature is +621 K.", "Magnons, by UppASD's linear spin-wave theory without anisotropy: their band is 1170 meV wide, and long waves travel at 72 km/s in the fastest direction. The long waves' speed in the slowest direction couldn't be settled. The highest magnons lie above this calculation's gap of about 0.68 eV, though the theory assumes that they lie far below the electrons' own excitations. So their bandwidth may be far too high.", "The remaining notes are on the crystal's structure and ground state.", "Where a spin is spread over several atoms, as here, the gap in r²SCAN was typically about half of HSE06's in our tests."]}, "run_times": {"this_property": ["r²SCAN single point (16 atoms, 60 k-points, spin-polarised, light settings): 10 s on 16 vCPUs (AMD EPYC).", "r²SCAN single point with exchange couplings (16 atoms, 120 k-points, spin-polarised): 13 min on 16 vCPUs (AMD EPYC).", "UppASD, classical Heisenberg Monte Carlo temperature scan with the model's ground state and spin waves (4 spins and 316 couplings per cell, supercells of some thousands of spins): 37 s on 16 vCPUs (AMD EPYC).", "Together these used 3.6 vCPU-hours."]}}